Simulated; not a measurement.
{"series": "Interstitials at the coherent twin boundary on (1 1 1) in fcc Ru", "what_changes": "the guest", "about": "These values are gathered from the members' own records, and the series may have further members that aren't given here. A pair of members is compared in the methods that have both. The methods disagree on it if two put it in opposite orders, each by more than any stated margin, and it's otherwise too close to tell if one is within that margin. Signs are counted likewise. A percentage is null where the mean size is within the margin. Agreement between methods doesn't show that they're right.", "quantities": [{"quantity": "the segregation energy on the lowest site found in the fault's own layers, in eV", "methods_and_checks": ["Each energy is against a site far from the fault, and is negative where the fault binds the guest. r²SCAN relaxed a member in the DFT code, with plane waves and PAW, and any other functional is a single point on that structure, scaled to its own volume but for HSE06 and TASK. These segregation energies haven't been checked against measurements."], "members": [{"member": "interstitial H", "r2SCAN": 0.169, "PBEsol": 0.166, "RPBE": 0.154}, {"member": "interstitial B", "r2SCAN": 0.845, "PBEsol": 0.814, "RPBE": 0.767}, {"member": "interstitial C", "r2SCAN": 0.88, "PBEsol": 0.847, "RPBE": 0.794}, {"member": "interstitial N", "r2SCAN": 0.888, "PBEsol": 0.856, "RPBE": 0.805}, {"member": "interstitial O", "r2SCAN": 0.169, "PBEsol": 0.217, "RPBE": 0.097}, {"member": "interstitial F", "r2SCAN": 0.037, "PBEsol": 0.007, "RPBE": 0.022}], "agreement": {"margin": 0.01, "all methods": {"on_each_member's_sign": {"agree": 5, "disagree": 0, "too_close_to_tell": 1}, "on_each_pair's_order": {"agree": 13, "disagree": 1, "too_close_to_tell": 1}}, "PBEsol against r2SCAN": {"on_each_member's_sign": {"agree": 5, "disagree": 0, "too_close_to_tell": 1}, "on_each_pair's_order": {"agree": 13, "disagree": 0, "too_close_to_tell": 2}, "mean_difference": -0.0135, "mean_absolute_difference_as_percent_of_the_mean_size": 5.9, "mean_absolute_difference_in_changes_between_members_as_percent_of_their_mean_size": 7.0}, "RPBE against r2SCAN": {"on_each_member's_sign": {"agree": 6, "disagree": 0}, "on_each_pair's_order": {"agree": 13, "disagree": 0, "too_close_to_tell": 2}, "mean_difference": -0.0582, "mean_absolute_difference_as_percent_of_the_mean_size": 11.7, "mean_absolute_difference_in_changes_between_members_as_percent_of_their_mean_size": 8.0}}}]}